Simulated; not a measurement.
{"material": "P6₃/mmc CuS(0001) on P3₁21 GaPO₄(0001)", "family": "metals on semiconductors and insulators", "design": {"substrate": "GaPO4", "film": "CuS", "fit": 1}, "method": "One abrupt interface between two stoichiometric slabs in vacuum, at 0 K, with the film strained to the substrate. Indices are on the axes of each space group's standard setting. Each crystal was relaxed beforehand in r²SCAN+rVV10 in VASP. The learned potential PET-MAD ranked its faces and endings, and with D3 chose the arrangement, and but for magnetic metals and some other magnets set the film's thinning and inner displacements and each slab's far face, which DFT holds as they are. r²SCAN+rVV10 in our DFT code (PAW, 480 eV, dipole correction) relaxed up to 6 Å on each side of the interface, and the same atoms of each slab alone, for up to three pairs of endings. The values are those of the pair whose joined cell has the lowest energy in that DFT, once their unlike far faces are allowed for. The joined cells have the same atoms, and what one far face costs more than another is taken from single points of the same method, on slabs as wide as one repeat of the ending, which have those far faces, as the potential relaxed them, under the same top. Band edges are those of the unstrained bulk crystals in HSE06, plus any spin–orbit shift, lined up by the atoms' potentials in each slab's middle, and followed to the interface along any field there. The spin–orbit shifts of GaPO₄ are from r²SCAN in VASP.", "check_against_measurements": {"summary": "The barriers were compared with published measurements on 249 pairs, whatever face was measured and with a pair's two barriers related by its measured gap, and were 0.45 eV off for electrons and 0.53 for holes (root mean square), with the largest misses on wide gaps. Their differences between two substrates under one metal beat predicting none, though for electrons only narrowly without the gaps of over 5 eV, but those between two metals on one substrate didn't: they were 0.44 eV off against 0.38, though 70% of those measured at 0.2 eV or more had the right sign. The works were compared with those of 62 pairs, mostly from liquid drops on ceramics or glass and then raised by 28% (the median by which the solid metals' calculated surface energies exceed their liquids' measured surface tensions), and were 0.76 J/m² too high on average, most of all on nitrides, SiC and diamond, and their differences were worse than predicting none (1.04 against 0.54 J/m²). The dipole is unchecked. Where two metals' barriers were calculated to differ by 0.65 eV or more, the measured difference was typically a third of that, so a ranking of metals is the calculation's, and may not hold in real contacts. The 25 electron barriers that were calculated at 0.6 eV or less, with 1.5 eV or more for holes, were 0.5 eV too low on average. About a fifth of the library was added after this comparison: most of its magnets, ordered alloys and semimetals, every crystal of over 24 atoms, and those with Pr, Nd or a noble gas. Eleven electron barriers with those metals, seven of them Cr's, were then 0.77 eV off, or 0.43 without Cr on BN, which was 2.2 eV too low. Three more were stopped unfinished.", "properties": {"electron barrier": {"bar": "missed, with an error in a change of substrate of 0.63 eV, against a bar of 0.40 and 1.31 for predicting no change", "least_change_taken_as_resolved": "0.65 eV"}, "hole barrier": {"bar": "missed, with an error in a change of substrate of 0.80 eV, against a bar of 0.40 and 1.71 for predicting no change", "least_change_taken_as_resolved": "0.8 eV"}}, "failed": {"a barrier's change between two metals on one substrate": "an error of 0.44 eV, against a bar of 0.40 and 0.38 for predicting no change", "work of separation": "an error in a change of 1.04 J/m², against a bar of 0.45 and 0.54 for predicting no change"}}, "known_limit": "Against measurements of liquid metals on crystals with a gap, this method's works of separation did worse than predicting no change. They are those of ideal, clean faces, and can be many times the measured ones, above all on diamond, SiC and nitrides.", "warnings": ["Nothing tests how far the two crystals would react in time, or whether this interface could be grown. Other faces, endings or oxygen contents can give very different values."], "caution": "Some of these results are doubtful; see the notes after them.", "substrate": {"formula": "GaPO4", "space_group": "P3_121", "lattice_lengths_A": [4.842, 4.842, 11.032], "face": "(0001)", "cells_in_the_ending": 2, "outer_planes_before_relaxing": "Ga, O₂ at 0.6 Å, O₂ at 1.4 Å, P₂ at 1.8 Å", "on_the_relaxed_bare_face": "each element's outermost atom lies at a depth of 0.0 Å for O, 1.3 Å for Ga and 1.3 Å for P", "hse06_gap_eV": 6.71, "r2scan_rvv10_gap_without_spin_orbit_coupling_eV": 5.38, "spin_orbit_coupling_included": true, "bare_ionisation_energy_eV": null, "bare_electron_affinity_eV": null}, "film": {"formula": "CuS", "space_group": "P6_3/mmc", "lattice_lengths_A": [3.755, 3.755, 16.253], "face": "(0001)", "cells_in_the_ending": 1, "outer_planes_before_relaxing": "CuS, Cu at 2.3 Å", "on_the_relaxed_bare_face": "each element's outermost atom lies at a depth of 0.0 Å for Cu and 0.1 Å for S", "note": "The lattice lengths are the unstrained crystal's, and the bare levels the strained film's.", "bare_work_function_eV": 5.35}, "fit": "7 cells of CuS(0001) on 4 of GaPO₄(0001), with [5-4-10] along [2-1-10], in 81.2 Å² and 228 atoms; the film is strained by −2.5% and −2.5% in the plane and +1.2% along its normal", "values": {"electron_barrier_eV": 3.09, "hole_barrier_eV": 3.62, "work_of_separation_J_per_m2": null, "shortest_distance_across_A": 1.94, "interface_dipole_eV": null}, "standard_errors": {}, "definitions": {"electron_barrier_eV": "The substrate's conduction edge less the Fermi level.", "hole_barrier_eV": "The Fermi level less the substrate's valence edge.", "work_of_separation_J_per_m2": "The energy to part the interface into two relaxed slabs, with the film still strained.", "shortest_distance_across_A": "The shortest distance between an atom of the substrate and one of the film.", "interface_dipole_eV": "How far joining raises the film's levels against the substrate's, from where a common vacuum level puts them."}, "search": ["GaPO₄(0001) is made neutral by a partly filled outer plane, and ends, before relaxing and in 2 cells of its face, in Ga, O₂ at 0.6 Å, O₂ at 1.4 Å, P₂ at 1.8 Å", "CuS ends, before relaxing and in one cell of its face, in CuS, Cu at 2.3 Å"], "other_endings": null, "bonding": "shortest distance across 1.94 Å (Cu–O, the film's atom first); contacts within 1.17 times their covalent radii and 0.7 Å of both atoms' shortest: Cu–O 6.2 per nm² at 1.94–2.16 Å, S–Ga 3.7 per nm² at 2.27–2.32 Å, Cu–Ga 1.2 per nm² at 2.60 Å, Cu–P 1.2 per nm² at 2.64 Å", "structure": {"cell_A": [[-4.842, 8.387, 0.0], [-4.842, -8.387, 0.0], [0.0, 0.0, 50.4]], "symbols": "Ga O O O O P P O O O O Ga Ga O O O O P P O O O O Ga Ga O O O O P P O O O O Ga Ga O O O O P P O O O O Ga Ga O O O O P P O O O O Ga Ga O O O O P P O O O O Ga Ga O O O O P P O O O O Ga Ga O O O O P P O O O O Ga Ga O O O O P P O O O O Ga Ga O O O O P P O O O O Ga Ga O O O O P P O O O O Ga Ga O O O O P P O O O O Ga Cu S S Cu Cu S Cu S S Cu Cu S Cu S S Cu Cu S Cu S S Cu Cu S Cu S S Cu Cu S Cu S S Cu Cu S Cu S S Cu Cu S Cu S S Cu Cu S Cu S S Cu Cu S Cu S S Cu Cu S Cu S S Cu Cu S Cu S S Cu Cu S Cu S S Cu Cu S Cu S S Cu Cu S", "substrate_atoms": 144, "positions_from_the_learned_potential_A": [[-5.22, 7.28, 7.93], [-3.88, -2.09, 6.66], [-6.32, 2.33, 6.91], [-1.69, -2.37, 7.94], [-4.09, 1.52, 8.03], [-3.26, -2.24, 7.96], [-5.54, 1.68, 8.12], [-1.22, 0.43, 8.6], [-6.32, 0.44, 8.58], [-3.64, -1.32, 9.14], [-6.1, 2.83, 9.22], [-2.67, 0.06, 9.84], [-7.44, -0.01, 9.93], [-3.65, 1.35, 10.61], [-8.47, 1.32, 10.61], [-1.68, -0.56, 11.32], [-6.52, -0.54, 11.41], [-5.94, 6.49, 11.8], [-5.94, -1.89, 11.8], [-4.47, -1.7, 12.19], [-6.89, 2.5, 12.19], [-1.82, -2.49, 13.0], [-4.24, 1.7, 13.0], [-3.52, -2.3, 13.64], [-5.94, 1.9, 13.64], [-1.77, 0.33, 14.27], [-6.62, 0.33, 14.27], [-3.56, -1.17, 15.08], [-5.98, 3.02, 15.08], [-2.66, -0.0, 15.48], [-7.5, -0.0, 15.48], [-3.56, 1.17, 15.87], [-8.4, 1.17, 15.87], [-1.77, -0.33, 16.68], [-6.62, -0.33, 16.68], [-5.94, 6.49, 17.31], [-5.94, -1.9, 17.31], [-4.24, -1.7, 17.95], [-6.67, 2.49, 17.95], [-2.05, -2.5, 18.76], [-4.47, 1.7, 18.76], [-3.51, -2.3, 19.15], [-5.94, 1.89, 19.15], [-1.66, 0.52, 19.55], [-6.5, 0.52, 19.55], [-3.67, -1.37, 20.36], [-6.09, 2.82, 20.36], [-2.65, -0.0, 20.99], [-7.49, -0.0, 20.99], [-3.67, 1.37, 21.62], [-8.51, 1.37, 21.62], [-1.66, -0.52, 22.44], [-6.5, -0.52, 22.44], [-5.92, 6.5, 22.82], [-5.94, -1.89, 22.83], [-4.46, -1.68, 23.24], [-6.94, 2.5, 23.28], [-1.79, -2.45, 24.08], [-4.29, 1.68, 24.02], [-3.51, -2.39, 24.61], [-5.97, 1.85, 24.68], [-2.11, 0.38, 25.25], [-6.65, 0.27, 25.25], [-3.62, -1.34, 26.24], [-5.8, 2.85, 26.2], [-2.66, -0.06, 26.61], [-7.48, -0.09, 26.5], [-3.75, 0.87, 27.18], [-8.32, 1.03, 27.05], [-1.62, -0.47, 27.57], [-6.46, -0.52, 27.6], [-5.0, -1.61, 27.58], [-7.64, 3.09, 7.93], [-1.46, 2.1, 6.66], [-3.89, 6.53, 6.91], [-4.11, -6.56, 7.94], [-6.51, -2.68, 8.03], [-5.68, -6.44, 7.96], [-7.96, -2.51, 8.12], [-3.64, -3.77, 8.6], [-3.9, 4.63, 8.58], [-6.06, -5.52, 9.14], [-8.52, -1.36, 9.22], [-5.1, -4.14, 9.84], [-5.02, 4.18, 9.93], [-6.07, -2.84, 10.61], [-6.05, 5.52, 10.61], [-4.11, -4.75, 11.32], [-4.1, 3.66, 11.41], [-8.36, 2.3, 11.8], [-3.51, 2.3, 11.8], [-2.05, 2.5, 12.19], [-4.47, 6.69, 12.19], [-4.24, -6.69, 13.0], [-6.67, -2.49, 13.0], [-1.1, 1.9, 13.64], [-3.52, 6.09, 13.64], [-4.19, -3.86, 14.27], [-4.19, 4.53, 14.27], [-5.98, -5.37, 15.08], [-8.4, -1.17, 15.08], [-5.08, -4.19, 15.48], [-5.08, 4.19, 15.48], [-5.98, -3.02, 15.87], [-5.98, 5.37, 15.87], [-4.19, -4.53, 16.68], [-4.19, 3.86, 16.68], [-8.36, 2.3, 17.31], [-3.52, 2.3, 17.31], [-1.82, 2.49, 17.95], [-4.24, 6.69, 17.95], [-4.47, -6.69, 18.76], [-6.89, -2.5, 18.76], [-1.09, 1.89, 19.15], [-3.51, 6.09, 19.15], [-4.08, -3.67, 19.55], [-4.08, 4.72, 19.55], [-6.09, -5.56, 20.36], [-8.51, -1.37, 20.36], [-5.07, -4.19, 20.99], [-5.07, 4.19, 20.99], [-6.09, -2.82, 21.62], [-6.09, 5.56, 21.62], [-4.08, -4.72, 22.44], [-4.08, 3.67, 22.44], [-3.55, -6.1, 22.85], [-3.53, 2.29, 22.84], [-2.07, 2.5, 23.27], [-4.45, 6.68, 23.22], [-4.32, -6.74, 24.02], [-6.65, -2.5, 24.05], [-1.15, 1.85, 24.7], [-3.52, 6.04, 24.65], [-4.17, -3.98, 25.15], [-4.17, 4.44, 25.21], [-5.81, -5.53, 26.21], [-8.36, -1.29, 26.13], [-4.8, -4.4, 26.5], [-4.89, 4.05, 26.51], [-5.64, -3.22, 27.04], [-5.64, 5.16, 27.22], [-3.7, -4.75, 27.46], [-3.77, 3.62, 27.55], [-3.84, 2.07, 28.61], [-1.4, -2.18, 43.74], [-2.78, -0.59, 43.46], [-2.79, -0.59, 41.27], [-0.72, -0.19, 40.54], [-1.4, -2.21, 38.23], [-0.71, -0.21, 38.23], [-0.71, -0.21, 35.9], [-2.78, -0.61, 35.16], [-2.77, -0.64, 33.04], [-1.35, -2.24, 32.34], [-0.75, -0.13, 29.26], [-5.91, 6.26, 30.16], [-8.32, 0.21, 43.74], [-4.86, -6.58, 43.46], [-4.87, -6.58, 41.27], [-7.63, 2.21, 40.54], [-8.32, 0.19, 38.23], [-7.63, 2.18, 38.23], [-7.63, 2.19, 35.9], [-4.86, -6.6, 35.16], [-4.96, -6.63, 33.09], [-8.37, 0.25, 32.28], [-8.35, 2.12, 28.65], [-8.48, 0.4, 30.07], [-7.63, -3.38, 43.74], [-4.17, 6.6, 43.46], [-4.18, 6.6, 41.27], [-6.94, -1.39, 40.54], [-7.63, -3.41, 38.23], [-6.94, -1.41, 38.23], [-6.94, -1.41, 35.9], [-4.17, 6.58, 35.16], [-4.14, 6.62, 33.09], [-7.63, -3.38, 32.31], [-6.87, -1.05, 29.82], [-7.63, -3.1, 30.12], [-5.55, 2.61, 43.74], [-6.94, 4.21, 43.46], [-6.94, 4.2, 41.27], [-4.87, 4.6, 40.54], [-5.55, 2.58, 38.23], [-4.86, 4.58, 38.23], [-4.86, 4.58, 35.9], [-6.94, 4.18, 35.16], [-6.9, 4.15, 33.07], [-5.51, 2.57, 32.14], [-4.59, 5.09, 28.9], [-5.7, 2.59, 29.85], [-4.86, -0.98, 43.74], [-6.24, 0.61, 43.46], [-6.25, 0.61, 41.27], [-4.18, 1.01, 40.54], [-4.86, -1.01, 38.23], [-4.17, 0.98, 38.23], [-4.17, 0.99, 35.9], [-6.24, 0.59, 35.16], [-6.28, 0.61, 33.03], [-4.88, -1.02, 32.45], [-5.04, 0.61, 30.45], [-4.58, -1.41, 29.82], [-4.17, -4.58, 43.74], [-5.55, -2.98, 43.46], [-5.56, -2.99, 41.27], [-3.48, -2.59, 40.54], [-4.17, -4.61, 38.23], [-3.48, -2.61, 38.23], [-3.48, -2.61, 35.9], [-5.55, -3.01, 35.16], [-5.53, -3.05, 33.07], [-4.14, -4.68, 32.4], [-3.0, -2.99, 29.9], [-4.11, -4.81, 30.21], [-2.09, 1.41, 43.74], [-3.48, 3.01, 43.46], [-3.48, 3.0, 41.27], [-6.25, -4.98, 40.54], [-2.1, 1.38, 38.23], [-6.25, -5.01, 38.23], [-6.24, -5.0, 35.9], [-3.48, 2.99, 35.16], [-3.51, 3.03, 33.06], [-2.23, 1.4, 32.28], [-6.27, -4.77, 30.0], [-2.13, 1.53, 30.0]], "relaxed_positions_A": [[-5.22, 7.28, 7.93], [-3.88, -2.09, 6.66], [-6.32, 2.33, 6.91], [-1.69, -2.37, 7.94], [-4.09, 1.52, 8.03], [-3.26, -2.24, 7.96], [-5.54, 1.68, 8.12], [-1.22, 0.43, 8.6], [-6.32, 0.44, 8.58], [-3.64, -1.32, 9.14], [-6.1, 2.83, 9.22], [-2.67, 0.06, 9.84], [-7.44, -0.01, 9.93], [-3.65, 1.35, 10.61], [-8.47, 1.32, 10.61], [-1.68, -0.56, 11.32], [-6.52, -0.54, 11.41], [-5.94, 6.49, 11.8], [-5.94, -1.89, 11.8], [-4.47, -1.7, 12.19], [-6.89, 2.5, 12.19], [-1.82, -2.49, 13.0], [-4.24, 1.7, 13.0], [-3.52, -2.3, 13.64], [-5.94, 1.9, 13.64], [-1.77, 0.33, 14.27], [-6.62, 0.33, 14.27], [-3.56, -1.17, 15.08], [-5.98, 3.02, 15.08], [-2.66, 0.0, 15.48], [-7.5, 0.0, 15.48], [-3.56, 1.17, 15.87], [-8.4, 1.17, 15.87], [-1.77, -0.33, 16.68], [-6.62, -0.33, 16.68], [-5.94, 6.49, 17.31], [-5.94, -1.9, 17.31], [-4.24, -1.7, 17.95], [-6.67, 2.49, 17.95], [-2.05, -2.5, 18.76], [-4.47, 1.7, 18.76], [-3.51, -2.3, 19.15], [-5.94, 1.89, 19.15], [-1.66, 0.52, 19.55], [-6.5, 0.52, 19.55], [-3.67, -1.37, 20.36], [-6.09, 2.82, 20.36], [-2.65, 0.0, 20.99], [-7.49, 0.0, 20.99], [-3.67, 1.37, 21.62], [-8.51, 1.37, 21.62], [-1.66, -0.52, 22.44], [-6.5, -0.52, 22.44], [-5.92, 6.5, 22.83], [-5.94, -1.89, 22.84], [-4.46, -1.68, 23.23], [-6.94, 2.5, 23.29], [-1.79, -2.46, 24.07], [-4.29, 1.67, 24.02], [-3.51, -2.4, 24.61], [-5.97, 1.84, 24.69], [-2.09, 0.36, 25.24], [-6.65, 0.26, 25.24], [-3.63, -1.33, 26.22], [-5.81, 2.85, 26.19], [-2.66, -0.07, 26.59], [-7.48, -0.08, 26.49], [-3.73, 0.89, 27.16], [-8.31, 1.04, 27.04], [-1.62, -0.49, 27.55], [-6.46, -0.52, 27.59], [-5.0, -1.61, 27.58], [-7.64, 3.09, 7.93], [-1.46, 2.1, 6.66], [-3.89, 6.53, 6.91], [-4.11, -6.56, 7.94], [-6.51, -2.68, 8.03], [-5.68, -6.44, 7.96], [-7.96, -2.51, 8.12], [-3.64, -3.77, 8.6], [-3.9, 4.63, 8.58], [-6.06, -5.52, 9.14], [-8.52, -1.36, 9.22], [-5.1, -4.14, 9.84], [-5.02, 4.18, 9.93], [-6.07, -2.84, 10.61], [-6.05, 5.52, 10.61], [-4.11, -4.75, 11.32], [-4.1, 3.66, 11.41], [-8.36, 2.3, 11.8], [-3.51, 2.3, 11.8], [-2.05, 2.5, 12.19], [-4.47, 6.69, 12.19], [-4.24, -6.69, 13.0], [-6.67, -2.49, 13.0], [-1.1, 1.9, 13.64], [-3.52, 6.09, 13.64], [-4.19, -3.86, 14.27], [-4.19, 4.53, 14.27], [-5.98, -5.37, 15.08], [-8.4, -1.17, 15.08], [-5.08, -4.19, 15.48], [-5.08, 4.19, 15.48], [-5.98, -3.02, 15.87], [-5.98, 5.37, 15.87], [-4.19, -4.53, 16.68], [-4.19, 3.86, 16.68], [-8.36, 2.3, 17.31], [-3.52, 2.3, 17.31], [-1.82, 2.49, 17.95], [-4.24, 6.69, 17.95], [-4.47, -6.69, 18.76], [-6.89, -2.5, 18.76], [-1.09, 1.89, 19.15], [-3.51, 6.09, 19.15], [-4.08, -3.67, 19.55], [-4.08, 4.72, 19.55], [-6.09, -5.56, 20.36], [-8.51, -1.37, 20.36], [-5.07, -4.19, 20.99], [-5.07, 4.19, 20.99], [-6.09, -2.82, 21.62], [-6.09, 5.56, 21.62], [-4.08, -4.72, 22.44], [-4.08, 3.67, 22.44], [-3.55, -6.1, 22.85], [-3.53, 2.29, 22.84], [-2.07, 2.5, 23.27], [-4.45, 6.69, 23.22], [-4.31, -6.74, 24.02], [-6.65, -2.5, 24.05], [-1.15, 1.84, 24.7], [-3.52, 6.04, 24.66], [-4.16, -3.99, 25.13], [-4.17, 4.44, 25.21], [-5.82, -5.52, 26.2], [-8.38, -1.28, 26.13], [-4.8, -4.4, 26.48], [-4.9, 4.05, 26.51], [-5.64, -3.21, 27.02], [-5.64, 5.15, 27.21], [-3.7, -4.75, 27.45], [-3.78, 3.61, 27.55], [-3.83, 2.07, 28.61], [-1.39, -2.16, 43.76], [-2.77, -0.57, 43.48], [-2.78, -0.57, 41.29], [-0.7, -0.17, 40.56], [-1.39, -2.19, 38.25], [-0.7, -0.19, 38.25], [-0.7, -0.19, 35.93], [-2.77, -0.59, 35.18], [-2.75, -0.62, 33.07], [-1.34, -2.21, 32.34], [-0.76, -0.15, 29.27], [-5.97, 6.24, 30.16], [-8.31, 0.23, 43.76], [-4.85, -6.56, 43.48], [-4.86, -6.56, 41.29], [-7.62, 2.23, 40.56], [-8.31, 0.21, 38.25], [-7.62, 2.2, 38.25], [-7.62, 2.21, 35.93], [-4.85, -6.58, 35.18], [-4.93, -6.6, 33.11], [-8.35, 0.27, 32.28], [-8.37, 2.14, 28.67], [-8.48, 0.39, 30.05], [-7.61, -3.36, 43.76], [-4.16, 6.62, 43.48], [-4.16, 6.62, 41.29], [-6.93, -1.37, 40.56], [-7.62, -3.39, 38.25], [-6.93, -1.39, 38.25], [-6.92, -1.39, 35.93], [-4.16, 6.6, 35.18], [-4.13, 6.64, 33.11], [-7.63, -3.36, 32.33], [-6.87, -1.07, 29.86], [-7.65, -3.12, 30.12], [-5.54, 2.63, 43.76], [-6.92, 4.23, 43.48], [-6.93, 4.22, 41.29], [-4.86, 4.62, 40.56], [-5.54, 2.6, 38.25], [-4.85, 4.6, 38.25], [-4.85, 4.6, 35.93], [-6.92, 4.2, 35.18], [-6.9, 4.19, 33.09], [-5.52, 2.59, 32.17], [-4.63, 5.03, 28.94], [-5.68, 2.65, 29.88], [-4.85, -0.96, 43.76], [-6.23, 0.63, 43.48], [-6.24, 0.63, 41.29], [-4.16, 1.03, 40.56], [-4.85, -0.99, 38.25], [-4.16, 1.0, 38.25], [-4.16, 1.01, 35.93], [-6.23, 0.61, 35.18], [-6.28, 0.64, 33.06], [-4.88, -0.99, 32.48], [-5.03, 0.65, 30.43], [-4.6, -1.37, 29.82], [-4.16, -4.56, 43.76], [-5.54, -2.96, 43.48], [-5.55, -2.97, 41.29], [-3.47, -2.57, 40.56], [-4.16, -4.59, 38.25], [-3.47, -2.59, 38.25], [-3.46, -2.59, 35.93], [-5.54, -2.99, 35.18], [-5.54, -3.04, 33.09], [-4.12, -4.65, 32.41], [-3.08, -2.97, 29.94], [-4.18, -4.79, 30.21], [-2.08, 1.43, 43.76], [-3.46, 3.03, 43.48], [-3.47, 3.02, 41.29], [-6.24, -4.96, 40.56], [-2.08, 1.4, 38.25], [-6.23, -4.99, 38.25], [-6.23, -4.98, 35.93], [-3.46, 3.01, 35.18], [-3.5, 3.04, 33.08], [-2.18, 1.43, 32.3], [-6.34, -4.81, 30.05], [-2.15, 1.47, 30.02]], "largest_force_eV_per_A": 0.036}, "notes_on_the_results": {"warnings": ["GaPO₄'s bare levels, and so the dipole, are those of its partly filled plane, and may be far from a real surface's. So may the line-up, where the crystals hardly bond.", "The joined cell has rearranged, moving an atom of Ga in GaPO₄ by 1.2 Å and an atom of Cu in CuS by 1.6 Å, and another search could end elsewhere.", "The crystals have begun to react or mix, and the values include that. These atoms have lost at least half of their shortest bonds to their own crystal, and are bonded to the other: 1 S of CuS (from Cu to Ga).", "Alone, the slab of GaPO₄ has rearranged, moving an atom of Ga by 1.9 Å. Its bare levels are that slab's, and the work is measured against it.", "The comparison with measurements ranked the pairs of endings by their works of separation less the learned potential's costs of cutting their faces, and wasn't repeated with this ranking."], "why_null": "Values of bare_ionisation_energy_eV, bare_electron_affinity_eV, work_of_separation_J_per_m2, interface_dipole_eV and other_endings that aren't known to be sound are left out."}, "run_times": ["structure search with the learned potential PET-MAD and D3 (228 atoms): 1,004 s on 16 vCPUs (AMD EPYC).", "r²SCAN+rVV10 potentials and edges of a bulk crystal in our DFT code (18 atoms): 11 s on 16 vCPUs (AMD EPYC).", "HSE06 band edges of a bulk crystal in our DFT code (18 atoms): 16 s on 16 vCPUs (AMD EPYC).", "r²SCAN+rVV10 relaxation of a slab in our DFT code, 5 runs (84 to 228 atoms): 91 to 887 s each on 16 vCPUs (AMD EPYC).", "r²SCAN+rVV10 single point of a slab in our DFT code, 2 runs (228 atoms): 296 to 454 s each on 60 vCPUs (Intel Xeon).", "r²SCAN+rVV10 single point of a slab in our DFT code, 3 runs (84 to 144 atoms): 79 to 191 s each on 16 vCPUs (AMD EPYC, Intel Xeon).", "r²SCAN+rVV10 single points of two or three slabs that differ in their far faces, for the ranking, in our DFT code (12 to 24 atoms): 71 s on 16 vCPUs (Intel Xeon).", "HSE06 band edges of GaPO₄, at listed points and over the zone, in our DFT code (18 atoms): 26 s on 16 vCPUs (AMD EPYC)."]}